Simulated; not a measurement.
{"formula": "RhGeSe", "space_group": "P2_1", "property": "Bader charges", "method": {"name": "r²SCAN, with Bader's analysis of the density", "program": "our DFT code", "known_error": "In our tests on over 100 crystals, our DFT code's and VASP's mean charges of an element differed by 0.01 e in the median, and by about 0.3 e at most, in perchlorates, where our DFT code's match a calculation with all the electrons."}, "notes": ["Sites are numbered by element in the order of the structure's list, and are given only where an element's atoms differ by 0.05 e or more.", "A Bader charge is not an oxidation state: in a salt it's usually smaller, and in an alloy it also counts how the atoms share the space.", "Our own script averages the atoms' charges, and gives any maximum of the density on a bond between two like atoms of a non-metal or metalloid to those atoms."], "caution": "The crystal's structure or ground state is in some doubt; see the notes after the results.", "values": {"mean_charges_e": {"Rh": -0.17, "Ge": 0.51, "Se": -0.33}, "charges_of_unlike_sites_e": {"Ge1": 0.47, "Ge2": 0.54}, "mean_basin_volumes_Å3": {"Ge": 16.4, "Rh": 16.8, "Se": 20.4}}, "structure": {"cell": {"a": 6.163, "b": 6.131, "c": 6.252, "beta": 114.68}, "sites": [["Ge", "2a", 0.15, 0, 0.1243], ["Ge", "2a", 0.345, 0.4949, 0.4286], ["Rh", "2a", 0.2694, 0.1385, 0.5417], ["Rh", "2a", 0.2787, 0.6394, 0.0426], ["Se", "2a", 0.155, 0.7544, 0.6221], ["Se", "2a", 0.3355, 0.2583, 0.936]], "relaxed_in": "r²SCAN", "starting_structure": "a guess, made by putting other elements into a known structure and scaling its cell"}, "ground_state": {"method": "r²SCAN", "program": "our DFT code", "energy_above_hull_meV_per_atom": 60, "magnetic_order": "none"}, "notes_on_the_results": {"notes": ["The remaining notes are on the crystal's structure and ground state.", "The crystal lies 60 meV per atom above another structure of this formula, one built by analogy in space group Pbca.", "In r²SCAN, a gap as narrow as this crystal's is often half the real one, or less."]}, "run_times": {"this_property": ["Our DFT code, r²SCAN single point with Bader charges (12 atoms, 180 k-points): 55 s on 4 vCPUs (AMD EPYC)."]}}